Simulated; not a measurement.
{"formula": "NbRhTe4", "space_group": "Pmn2_1", "property": "Bader charges", "method": {"name": "r²SCAN+rVV10, with Bader's analysis of the density", "program": "our DFT code", "known_error": "In our tests on over 100 crystals, our DFT code's and VASP's mean charges of an element differed by 0.01 e in the median, and by about 0.3 e at most, in perchlorates, where our DFT code's match a calculation with all the electrons."}, "notes": ["Sites are numbered by element in the order of the structure's list, and are given only where an element's atoms differ by 0.05 e or more.", "A Bader charge is not an oxidation state: in a salt it's usually smaller, and in an alloy it also counts how the atoms share the space.", "Our own script averages the atoms' charges, and gives any maximum of the density on a bond between two like atoms of a non-metal or metalloid to those atoms.", "Electrons between the atoms, as in an electride, count as an atom's unless the density has a maximum there.", "The values leave out spin–orbit coupling."], "structure": {"cell": {"a": 3.77, "b": 12.719, "c": 13.228}, "sites": [["Rh", "2a", 0, 0.034, 0], ["Rh", "2a", 0, 0.2513, 0.4927], ["Nb", "2a", 0, 0.5541, 1.004], ["Nb", "2a", 0, 0.7688, 0.4921], ["Te", "2a", 0, 0.0654, 0.3979], ["Te", "2a", 0, 0.1744, 0.849], ["Te", "2a", 0, 0.3515, 0.1077], ["Te", "2a", 0, 0.3896, 0.6468], ["Te", "2a", 0, 0.5665, 0.3913], ["Te", "2a", 0, 0.6933, 0.8551], ["Te", "2a", 0, 0.8481, 0.0941], ["Te", "2a", 0, 0.9116, 0.6378]], "relaxed_in": "r²SCAN+rVV10", "starting_structure": "a guess, made by putting other elements into another crystal's structure, and relaxing or resizing it with learned potentials"}, "values": {"mean_charges_e": {"Rh": -0.29, "Nb": 1.3, "Te": -0.25}, "charges_of_unlike_sites_e": {"Te1": 0.18, "Te2": -0.42, "Te3": -0.56, "Te4": -0.4, "Te5": -0.57, "Te6": -0.2, "Te7": 0.19, "Te8": -0.23}, "mean_basin_volumes_Å3": {"Rh": 17.1, "Nb": 14.9, "Te": 31.6}}, "ground_state": {"method": "r²SCAN+rVV10", "program": "our DFT code", "energy_above_hull_meV_per_atom": 0, "magnetic_order": "none"}, "run_times": {"this_property": ["Our DFT code, r²SCAN+rVV10 single point with Bader charges (24 atoms, 144 k-points): 87 s on 16 vCPUs (Intel Xeon)."]}}